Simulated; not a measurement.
{"formula": "BaSi2As2", "space_group": "P4_2mc", "property": "spontaneous polarisation and its reversal", "method": {"name": "r²SCAN+rVV10, with a search for a non-polar structure from which the Berry phase could be followed, at 0 K", "program": "The DFT code, with our own scripts for that search", "known_error": "In our tests on eight crystals a second program repeated the reference's energy within about 4 meV per atom, but those references all had sound paths to their crystals, and lay less than 200 meV per atom above them."}, "notes": ["The reference was relaxed with its symmetry held, and is given with its own axes, origin and order of sites.", "The search went on to far references, which take a large shear, or a shift of over 1.2 Å for some atom or 0.56 Å as a root mean square.", "References were sought only in the crystal's primitive cell. An antipolar order that needs a larger cell wasn't tried, and could lie far lower, even below the crystal."], "caution": "Some of these results are doubtful; see the notes after them.", "values": {"spontaneous_polarisation_μC_per_cm2": null, "switching_barrier_upper_bound_meV_per_atom": null, "polar_well_depth_upper_bound_meV_per_atom": null, "ideal_switching_field_upper_bound_MV_per_cm": null, "reference_energy_above_the_crystal_meV_per_atom": 121, "reference_structure": {"space_group": "P4_2/mmc", "cell": {"a": 7.75, "c": 8.713}, "sites": [["Ba", "2a", 0, 0, 0], ["Ba", "2c", 0, 0.5, 0], ["Si", "8p", 0.5, 0.1655, 0.1377], ["As", "8n", 0.2322, 0.2322, 0.25]]}}, "structure": {"cell": {"a": 7.672, "c": 8.476}, "sites": [["Ba", "2a", 0, 0, 0], ["Ba", "2c", 0, 0.5, 0.026], ["Si", "4e", 0.163, 0.5, 0.6036], ["Si", "4e", 0.3374, 0.5, 0.3701], ["As", "8f", 0.2339, 0.2526, 0.755]], "relaxed_in": "r²SCAN+rVV10", "starting_structure": "a guess, made by putting other elements into another crystal's structure, and relaxing or resizing it with learned potentials"}, "ground_state": {"method": "r²SCAN+rVV10", "program": "dft", "energy_above_hull_meV_per_atom": 1, "magnetic_order": "none"}, "notes_on_the_results": {"notes": ["No polarisation or barrier is given. The reference is a non-polar structure halfway to the reversed crystal, but it has no gap, or one under 0.15 eV, in r²SCAN+rVV10 (whose gaps are usually too narrow). Each atom is taken straight to a nearby place of its kind in the reversed copy, so routes on which a group turns far, and most on which layers slide, aren't tried.", "With no path to it, a reference this high says little of how firmly the crystal is polar, and no depth is given for the polar well.", "A far one, in space group Cccm, lies 420 meV per atom above the crystal. It gives no polarisation, since it has no gap, or one under 0.15 eV, in r²SCAN+rVV10 (whose gaps are usually too narrow).", "A far one, in space group P4_2/mmc, lies 533 meV per atom above the crystal. It gives no polarisation, since it has no gap, or one under 0.15 eV, in r²SCAN+rVV10 (whose gaps are usually too narrow).", "The remaining notes are on the crystal's structure and ground state.", "In r²SCAN+rVV10, a gap as narrow as this crystal's is often half the real one, or less."]}, "run_times": {"this_property": ["r²SCAN+rVV10 relaxation, 5 runs (20 atoms): from 15 s (36 k-points, 8 steps) to 46 s (36 k-points, 20 steps) on 16 vCPUs (AMD EPYC), summing to 1.9 min.", "r²SCAN+rVV10 single point, 4 runs (20 atoms): from 9 s (5×5×5 k-mesh) to 16 s (192 k-points) on 16 vCPUs (AMD EPYC), summing to 52 s.", "The learned potential PET-OMat, screening of polarisation-switching paths (20 atoms, 2 paths): 11 s on 4 vCPUs (Intel Xeon).", "Together these used 46 vCPU-minutes."]}}